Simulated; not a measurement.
{"material": "I4/mmm TiAl₃(112) on Ima2 Ca₂Ga₂O₅(010)", "family": "metals on semiconductors and insulators", "design": {"substrate": "Ca2Ga2O5", "film": "TiAl3", "fit": 1}, "method": "One abrupt interface between two stoichiometric slabs in vacuum, at 0 K, with the film strained to the substrate. Indices are on the axes of each space group's standard setting. Each crystal was relaxed beforehand in r²SCAN+rVV10 in VASP. The learned potential PET-MAD ranked its faces and endings, and with D3 chose the arrangement, and but for magnetic metals and some other magnets set the film's thinning and inner displacements and each slab's far face, which DFT holds as they are. r²SCAN+rVV10 in our DFT code (PAW, 480 eV, dipole correction) relaxed up to 6 Å on each side of the interface, and the same atoms of each slab alone, for up to three pairs of endings. The values are those of the pair with the highest work of separation less the cost of its two cuts, which is the potential's less what the bare slabs gain in DFT. Band edges are those of the unstrained bulk crystals in HSE06, plus any spin–orbit shift from r²SCAN in VASP, lined up by the atoms' potentials in each slab's middle, and followed to the interface along any field there.", "check_against_measurements": {"summary": "The barriers were compared with published measurements on 249 pairs, whatever face was measured and with a pair's two barriers related by its measured gap, and were 0.45 eV off for electrons and 0.53 for holes (root mean square), with the largest misses on wide gaps. Their differences between two substrates under one metal beat predicting none, though for electrons only narrowly without the gaps of over 5 eV, but those between two metals on one substrate didn't: they were 0.44 eV off against 0.38, though 70% of those measured at 0.2 eV or more had the right sign. The works were compared with those of 62 pairs, mostly from liquid drops on ceramics or glass and then raised by 28% (the median by which the solid metals' calculated surface energies exceed their liquids' measured surface tensions), and were 0.76 J/m² too high on average, most of all on nitrides, SiC and diamond, and their differences were worse than predicting none (1.04 against 0.54 J/m²). The dipole is unchecked. Where two metals' barriers were calculated to differ by 0.65 eV or more, the measured difference was typically a third of that, so a ranking of metals is the calculation's, and may not hold in real contacts. The 25 electron barriers that were calculated at 0.6 eV or less, with 1.5 eV or more for holes, were 0.5 eV too low on average. About a fifth of the library was added after this comparison: most of its magnets, ordered alloys and semimetals, every crystal of over 24 atoms, and those with Pr, Nd or a noble gas. Eleven electron barriers with those metals, seven of them Cr's, were then 0.77 eV off, or 0.43 without Cr on BN, which was 2.2 eV too low. Three more were stopped unfinished.", "properties": {"electron barrier": {"bar": "missed, with an error in a change of substrate of 0.63 eV, against a bar of 0.40 and 1.31 for predicting no change", "least_change_taken_as_resolved": "0.65 eV"}, "hole barrier": {"bar": "missed, with an error in a change of substrate of 0.80 eV, against a bar of 0.40 and 1.71 for predicting no change", "least_change_taken_as_resolved": "0.8 eV"}}, "failed": {"a barrier's change between two metals on one substrate": "an error of 0.44 eV, against a bar of 0.40 and 0.38 for predicting no change", "work of separation": "an error in a change of 1.04 J/m², against a bar of 0.45 and 0.54 for predicting no change"}}, "known_limit": "Against measurements of liquid metals on crystals with a gap, this method's works of separation did worse than predicting no change. They are those of ideal, clean faces, and can be many times the measured ones, above all on diamond, SiC and nitrides. Our DFT code often warns that a k-mesh, which is shifted off Γ, lacks the crystal's symmetry. For 107 bulk crystals with that warning, the HSE06 gaps were within 0.1 eV of VASP's. Its effect on the slabs is untested.", "warnings": ["Nothing tests how far the two crystals would react in time, or whether this interface could be grown. Other faces, endings or oxygen contents can give very different values."], "caution": "Some of these results are doubtful; see the notes after them.", "substrate": {"formula": "Ca2Ga2O5", "space_group": "Ima2", "lattice_lengths_A": [14.574, 5.57, 5.346], "face": "(010)", "cells_in_the_ending": 1, "outer_planes_before_relaxing": "O₂, GaO₃ at 1.0 Å, Ca₄Ga₂ at 1.4 Å, GaO₃ at 1.9 Å (the cut goes through a plane of O₄, and leaves it partly filled, with O₂)", "on_the_relaxed_bare_face": "each element's outermost atom lies at a depth of 0.0 Å for O, 0.8 Å for Ca and 0.9 Å for Ga", "hse06_gap_eV": 4.0, "r2scan_rvv10_gap_without_spin_orbit_coupling_eV": 2.94, "spin_orbit_coupling_included": true, "bare_ionisation_energy_eV": 7.28, "bare_electron_affinity_eV": 3.27}, "film": {"formula": "TiAl3", "space_group": "I4/mmm", "lattice_lengths_A": [3.816, 3.816, 8.548], "face": "(112)", "cells_in_the_ending": 1, "outer_planes_before_relaxing": "TiAl₃, TiAl₃ at 2.3 Å", "on_the_relaxed_bare_face": "each element's outermost atom lies at a depth of 0.0 Å for Al and 0.2 Å for Ti", "note": "The lattice lengths are the unstrained crystal's, and the bare levels the strained film's.", "bare_work_function_eV": 4.27}, "fit": "3 cells of TiAl₃(112) on 1 of Ca₂Ga₂O₅(010), with [1-10] along [001], in 77.9 Å² and 198 atoms; the film is strained by −0.9% and −3.9% in the plane and +0.7% along its normal", "values": {"electron_barrier_eV": 0.32, "hole_barrier_eV": 3.68, "work_of_separation_J_per_m2": 1.8, "shortest_distance_across_A": 1.85, "interface_dipole_eV": 0.68}, "standard_errors": {"work_of_separation_J_per_m2": 0.01, "electron_barrier_eV": 0.22, "hole_barrier_eV": 0.22, "interface_dipole_eV": 0.23}, "definitions": {"electron_barrier_eV": "The substrate's conduction edge less the Fermi level.", "hole_barrier_eV": "The Fermi level less the substrate's valence edge.", "work_of_separation_J_per_m2": "The energy to part the interface into two relaxed slabs, with the film still strained.", "shortest_distance_across_A": "The shortest distance between an atom of the substrate and one of the film.", "interface_dipole_eV": "How far joining raises the film's levels against the substrate's, from where a common vacuum level puts them.", "standard_errors": "Rough allowances for tied endings, a field in a slab, charge in r²SCAN's bands or a semimetal's gap on the k-mesh. They aren't statistical, and leave out the method's own error."}, "search": ["the learned potential PET-MAD, with D3's dispersion, relaxed 32 placings of 3 pairs of endings, and has a work of separation of 1.95 J/m² for this one", "Ca₂Ga₂O₅ ends, before relaxing and in one cell of its face, in O₂, GaO₃ at 1.0 Å, Ca₄Ga₂ at 1.4 Å, GaO₃ at 1.9 Å (the cut goes through a plane of O₄, and leaves it partly filled, with O₂)", "TiAl₃ ends, before relaxing and in one cell of its face, in TiAl₃, TiAl₃ at 2.3 Å"], "other_endings": ["in the same DFT with Ca₂Ga₂O₅ ending in O₂, GaO₃ at 0.9 Å, Ca₄Ga₂ at 1.4 Å, GaO₃ at 1.8 Å (the cut goes through a plane of O₄, and leaves it partly filled, with O₂), which ranks 0.02 J/m² behind: electron barrier 0.12 eV, hole barrier 3.89 eV, dipole +0.89 eV and work of separation 1.78 J/m², with a bare ionisation energy of 7.27 eV for Ca₂Ga₂O₅ and Al–O nearest across (its joined cell's furthest atom, of O, moved 1.63 Å; less sure, for charge in r²SCAN's own bands, a rearranged joined cell and the start of a reaction or of mixing)", "in the same DFT with Ca₂Ga₂O₅ ending in another arrangement of the same planes, which ranks 0.03 J/m² behind: electron barrier 0.24 eV, hole barrier 3.76 eV, dipole +0.76 eV and work of separation 1.81 J/m², with a bare ionisation energy of 7.28 eV for Ca₂Ga₂O₅ and Al–O nearest across (its joined cell's furthest atom, of O, moved 1.09 Å; less sure, for charge in r²SCAN's own bands, a rearranged bare slab and the start of a reaction or of mixing)", "another pair of endings ties with the first, in this ranking or in the potential's alone, so its values could have come first"], "bonding": "shortest distance across 1.85 Å (Ti–O, the film's atom first); contacts within 1.17 times their covalent radii and 0.7 Å of both atoms' shortest: Ti–O 3.9 per nm² at 1.85–2.01 Å, Al–O 5.1 per nm² at 1.86–1.94 Å, Al–Ga 2.6 per nm² at 2.55–2.81 Å, Al–Ca 1.3 per nm² at 3.14 Å", "structure": {"cell_A": [[5.346, 0.0, 0.0], [0.0, 14.574, 0.0], [0.0, 0.0, 46.08]], "symbols": "O O O O O Ga Ca Ca Ga Ga Ca Ca Ga O O O O O O O O O O Ga Ca Ca Ga Ga Ca Ca Ga O O O O O O O O O O Ga Ca Ca Ga Ga Ca Ca Ga O O O O O O O O O O Ga Ca Ca Ga Ga Ca Ca Ga O O O O O O O O O O Ga Ca Ca Ga Ga Ca Ca Ga O O O O O O O O O O Ga Ca Ca Ga Ga Ca Ca Ga O O O O O O O O O O Ga Ca Ca Ga Ga Ca Ca Ga O O O O O Ti Al Al Al Ti Al Al Al Ti Al Al Al Ti Al Al Al Ti Al Al Al Ti Al Al Al Ti Al Al Al Ti Al Al Al Ti Al Al Al Ti Al Al Al Ti Al Al Al Ti Al Al Al Ti Al Al Al Ti Al Al Al Ti Al Al Al Ti Al Al Al Ti Al Al Al Ti Al Al Al", "substrate_atoms": 126, "positions_from_the_learned_potential_A": [[4.32, 14.5, 6.91], [0.97, 7.35, 6.98], [0.66, 10.9, 7.3], [2.6, 2.13, 7.53], [2.97, 5.31, 7.61], [2.34, 10.75, 7.8], [0.23, 1.57, 7.77], [5.22, 5.73, 7.94], [3.0, 0.34, 8.05], [2.43, 7.14, 8.06], [5.27, 12.84, 8.09], [5.25, 8.95, 8.09], [2.47, 3.73, 8.37], [3.18, 12.1, 8.55], [2.94, 9.09, 8.2], [0.59, 3.69, 8.69], [1.45, 6.93, 9.63], [1.44, 0.03, 9.03], [4.08, 0.37, 9.6], [4.08, 7.09, 9.41], [3.3, 3.6, 10.07], [0.28, 9.37, 10.37], [0.26, 12.56, 10.44], [5.17, 3.61, 10.4], [2.69, 8.8, 10.63], [2.7, 12.98, 10.57], [0.06, 7.27, 10.82], [0.08, 14.54, 10.84], [2.76, 5.68, 11.0], [2.68, 1.59, 11.02], [5.18, 10.94, 11.2], [0.13, 5.17, 11.26], [0.34, 2.03, 11.17], [3.31, 10.91, 11.51], [4.08, 14.36, 12.19], [4.08, 7.5, 12.19], [1.4, 7.5, 12.24], [1.4, 14.36, 12.24], [0.63, 10.93, 12.92], [2.92, 2.05, 13.21], [2.92, 5.24, 13.21], [2.5, 10.93, 13.22], [0.02, 1.56, 13.46], [0.02, 5.73, 13.46], [2.75, 0.0, 13.61], [2.75, 7.29, 13.61], [0.02, 13.01, 13.75], [0.02, 8.85, 13.75], [2.5, 3.64, 14.0], [2.92, 12.52, 14.0], [2.92, 9.34, 14.0], [0.63, 3.64, 14.29], [1.4, 7.07, 14.97], [1.4, 0.21, 14.97], [4.08, 0.21, 15.03], [4.08, 7.07, 15.03], [3.3, 3.64, 15.7], [0.25, 9.34, 16.0], [0.25, 12.52, 16.0], [5.18, 3.64, 16.0], [2.69, 8.85, 16.24], [2.69, 13.01, 16.24], [0.08, 7.29, 16.39], [0.08, 0.0, 16.39], [2.69, 5.73, 16.54], [2.69, 1.56, 16.54], [5.18, 10.93, 16.78], [0.25, 5.24, 16.79], [0.25, 2.05, 16.79], [3.3, 10.93, 17.08], [4.08, 14.36, 17.76], [4.08, 7.5, 17.76], [1.4, 7.5, 17.81], [1.4, 14.36, 17.81], [0.63, 10.93, 18.49], [2.92, 2.05, 18.78], [2.92, 5.24, 18.78], [2.5, 10.93, 18.79], [0.02, 1.56, 19.03], [0.02, 5.73, 19.03], [2.75, 0.0, 19.18], [2.75, 7.29, 19.18], [0.02, 13.01, 19.32], [0.02, 8.85, 19.32], [2.5, 3.64, 19.57], [2.92, 12.52, 19.57], [2.92, 9.34, 19.57], [0.63, 3.64, 19.86], [1.43, 7.08, 20.61], [1.42, 0.2, 20.58], [4.06, 0.19, 20.65], [4.1, 7.09, 20.57], [3.27, 3.64, 21.28], [0.31, 9.33, 21.62], [0.25, 12.57, 21.65], [5.14, 3.65, 21.5], [2.68, 8.85, 21.78], [2.72, 13.0, 21.82], [0.05, 7.27, 21.97], [0.08, 0.04, 21.98], [2.69, 5.72, 22.11], [2.68, 1.58, 22.08], [5.27, 10.93, 22.37], [0.19, 5.23, 22.3], [0.23, 2.07, 22.29], [3.43, 10.89, 22.79], [4.1, 14.41, 23.46], [3.97, 7.54, 23.25], [1.33, 7.4, 23.52], [1.43, 14.46, 23.45], [0.88, 10.98, 24.01], [2.89, 2.17, 24.34], [2.84, 5.13, 24.38], [2.66, 10.77, 24.5], [0.02, 1.86, 24.48], [0.1, 5.53, 24.5], [2.75, 0.24, 24.83], [2.79, 7.12, 24.8], [0.11, 13.01, 24.72], [0.04, 8.88, 24.77], [2.59, 3.63, 25.51], [3.78, 11.74, 25.55], [2.65, 9.12, 25.37], [0.59, 3.71, 25.75], [0.21, 1.06, 26.62], [4.46, 7.05, 25.76], [1.43, 13.9, 39.04], [4.11, 14.03, 39.17], [0.12, 1.81, 39.1], [2.74, 1.81, 39.11], [4.11, 12.53, 36.8], [1.43, 12.5, 36.77], [2.78, 0.37, 36.81], [0.09, 0.37, 36.81], [1.43, 1.39, 34.5], [4.1, 1.39, 34.5], [0.1, 13.54, 34.51], [2.76, 13.54, 34.51], [4.1, 0.01, 32.21], [1.43, 0.01, 32.2], [2.77, 12.16, 32.21], [0.09, 12.16, 32.21], [1.42, 13.21, 29.89], [4.08, 13.16, 29.92], [0.08, 1.03, 29.95], [2.78, 1.02, 29.9], [4.1, 2.12, 27.65], [1.5, 1.97, 27.66], [2.78, 14.18, 27.46], [0.04, 14.11, 27.7], [1.43, 9.04, 39.04], [4.11, 9.17, 39.17], [0.12, 11.53, 39.1], [2.74, 11.53, 39.11], [4.11, 7.67, 36.8], [1.43, 7.64, 36.77], [2.78, 10.09, 36.81], [0.09, 10.09, 36.81], [1.43, 11.11, 34.5], [4.1, 11.11, 34.5], [0.1, 8.68, 34.51], [2.76, 8.68, 34.51], [4.1, 9.73, 32.21], [1.43, 9.73, 32.2], [2.77, 7.3, 32.21], [0.09, 7.3, 32.21], [1.43, 8.32, 29.89], [4.11, 8.32, 29.97], [0.1, 10.79, 29.96], [2.77, 10.73, 29.84], [4.07, 11.79, 27.46], [1.38, 11.68, 27.65], [2.73, 9.32, 27.3], [0.03, 9.38, 27.84], [1.43, 4.19, 39.04], [4.11, 4.31, 39.17], [0.12, 6.67, 39.1], [2.74, 6.67, 39.11], [4.11, 2.81, 36.8], [1.43, 2.78, 36.77], [2.78, 5.23, 36.81], [0.09, 5.23, 36.81], [1.43, 6.25, 34.5], [4.1, 6.25, 34.5], [0.1, 3.82, 34.51], [2.76, 3.82, 34.51], [4.1, 4.87, 32.21], [1.43, 4.87, 32.2], [2.77, 2.44, 32.21], [0.09, 2.44, 32.21], [1.44, 3.46, 29.88], [4.12, 3.46, 29.97], [0.13, 5.88, 29.9], [2.78, 5.93, 29.98], [4.2, 6.96, 27.58], [1.54, 6.83, 27.58], [2.95, 4.55, 27.84], [0.23, 4.45, 27.52]], "relaxed_positions_A": [[4.32, 14.5, 6.91], [0.97, 7.35, 6.98], [0.66, 10.9, 7.3], [2.6, 2.13, 7.53], [2.97, 5.31, 7.61], [2.34, 10.75, 7.8], [0.23, 1.57, 7.77], [5.22, 5.73, 7.94], [3.0, 0.34, 8.05], [2.43, 7.14, 8.06], [5.27, 12.84, 8.09], [5.25, 8.95, 8.09], [2.47, 3.73, 8.37], [3.18, 12.1, 8.55], [2.94, 9.09, 8.2], [0.59, 3.69, 8.69], [1.45, 6.93, 9.63], [1.44, 0.03, 9.03], [4.08, 0.37, 9.6], [4.08, 7.09, 9.41], [3.3, 3.6, 10.07], [0.28, 9.37, 10.37], [0.26, 12.56, 10.44], [5.17, 3.61, 10.4], [2.69, 8.8, 10.63], [2.7, 12.98, 10.57], [0.06, 7.27, 10.82], [0.08, 14.54, 10.84], [2.76, 5.68, 11.0], [2.68, 1.59, 11.02], [5.18, 10.94, 11.2], [0.13, 5.17, 11.26], [0.34, 2.03, 11.17], [3.31, 10.91, 11.51], [4.08, 14.36, 12.19], [4.08, 7.5, 12.19], [1.4, 7.5, 12.24], [1.4, 14.36, 12.24], [0.63, 10.93, 12.92], [2.92, 2.05, 13.21], [2.92, 5.24, 13.21], [2.5, 10.93, 13.22], [0.02, 1.56, 13.46], [0.02, 5.73, 13.46], [2.75, 0.0, 13.61], [2.75, 7.29, 13.61], [0.02, 13.01, 13.75], [0.02, 8.85, 13.75], [2.5, 3.64, 14.0], [2.92, 12.52, 14.0], [2.92, 9.34, 14.0], [0.63, 3.64, 14.29], [1.4, 7.07, 14.97], [1.4, 0.21, 14.97], [4.08, 0.21, 15.03], [4.08, 7.07, 15.03], [3.3, 3.64, 15.7], [0.25, 9.34, 16.0], [0.25, 12.52, 16.0], [5.18, 3.64, 16.0], [2.69, 8.85, 16.24], [2.69, 13.01, 16.24], [0.08, 7.29, 16.39], [0.08, 0.0, 16.39], [2.69, 5.73, 16.54], [2.69, 1.56, 16.54], [5.18, 10.93, 16.78], [0.25, 5.24, 16.79], [0.25, 2.05, 16.79], [3.3, 10.93, 17.08], [4.08, 14.36, 17.76], [4.08, 7.5, 17.76], [1.4, 7.5, 17.81], [1.4, 14.36, 17.81], [0.63, 10.93, 18.49], [2.92, 2.05, 18.78], [2.92, 5.24, 18.78], [2.5, 10.93, 18.79], [0.02, 1.56, 19.03], [0.02, 5.73, 19.03], [2.75, 0.0, 19.18], [2.75, 7.29, 19.18], [0.02, 13.01, 19.32], [0.02, 8.85, 19.32], [2.5, 3.64, 19.57], [2.92, 12.52, 19.57], [2.92, 9.34, 19.57], [0.63, 3.64, 19.86], [1.42, 7.08, 20.56], [1.4, 0.21, 20.54], [4.06, 0.2, 20.62], [4.1, 7.09, 20.55], [3.27, 3.64, 21.26], [0.31, 9.34, 21.57], [0.23, 12.55, 21.6], [5.13, 3.65, 21.51], [2.67, 8.84, 21.81], [2.71, 12.99, 21.84], [0.05, 7.27, 21.96], [0.07, 0.03, 21.97], [2.69, 5.73, 22.13], [2.67, 1.58, 22.11], [5.26, 10.93, 22.35], [0.2, 5.23, 22.27], [0.23, 2.07, 22.29], [3.42, 10.89, 22.76], [4.08, 14.41, 23.42], [3.98, 7.54, 23.23], [1.35, 7.41, 23.44], [1.41, 14.43, 23.39], [0.87, 10.98, 23.98], [2.86, 2.14, 24.35], [2.89, 5.12, 24.35], [2.65, 10.77, 24.49], [0.01, 1.88, 24.5], [0.11, 5.55, 24.48], [2.72, 0.2, 24.83], [2.78, 7.1, 24.85], [0.08, 12.99, 24.71], [0.08, 8.85, 24.76], [2.62, 3.63, 25.51], [3.71, 11.83, 25.5], [2.61, 9.13, 25.33], [0.64, 3.74, 25.72], [0.21, 1.14, 26.67], [4.51, 7.07, 25.75], [1.46, 13.9, 39.08], [4.14, 14.03, 39.21], [0.16, 1.81, 39.14], [2.77, 1.81, 39.15], [4.14, 12.52, 36.84], [1.46, 12.5, 36.81], [2.81, 0.37, 36.85], [0.12, 0.37, 36.85], [1.46, 1.39, 34.54], [4.13, 1.39, 34.54], [0.13, 13.54, 34.54], [2.79, 13.54, 34.55], [4.13, 0.01, 32.24], [1.46, 0.01, 32.24], [2.81, 12.15, 32.25], [0.12, 12.15, 32.25], [1.47, 13.22, 29.87], [4.13, 13.15, 29.95], [0.12, 1.02, 30.0], [2.81, 1.02, 29.97], [4.12, 2.1, 27.7], [1.53, 1.94, 27.71], [2.82, 14.19, 27.57], [0.07, 14.1, 27.67], [1.46, 9.04, 39.08], [4.14, 9.17, 39.21], [0.16, 11.52, 39.14], [2.77, 11.53, 39.15], [4.14, 7.67, 36.84], [1.46, 7.64, 36.81], [2.81, 10.09, 36.85], [0.12, 10.09, 36.85], [1.46, 11.11, 34.54], [4.13, 11.11, 34.54], [0.13, 8.68, 34.54], [2.79, 8.68, 34.55], [4.13, 9.73, 32.24], [1.46, 9.72, 32.24], [2.81, 7.3, 32.25], [0.12, 7.3, 32.25], [1.44, 8.32, 29.86], [4.12, 8.3, 30.0], [0.14, 10.78, 30.0], [2.8, 10.72, 29.85], [4.05, 11.8, 27.44], [1.37, 11.66, 27.65], [2.69, 9.32, 27.26], [-0.04, 9.42, 27.85], [1.46, 4.18, 39.08], [4.14, 4.31, 39.21], [0.16, 6.67, 39.14], [2.77, 6.67, 39.15], [4.14, 2.81, 36.84], [1.46, 2.78, 36.81], [2.81, 5.23, 36.85], [0.12, 5.23, 36.85], [1.46, 6.25, 34.54], [4.13, 6.25, 34.54], [0.13, 3.82, 34.54], [2.79, 3.82, 34.55], [4.13, 4.87, 32.24], [1.46, 4.87, 32.24], [2.81, 2.44, 32.25], [0.12, 2.44, 32.25], [1.48, 3.46, 29.88], [4.16, 3.44, 30.01], [0.15, 5.87, 29.92], [2.79, 5.93, 30.01], [4.22, 6.97, 27.58], [1.57, 6.78, 27.57], [3.02, 4.53, 27.86], [0.28, 4.43, 27.48]], "largest_force_eV_per_A": 0.041}, "notes_on_the_results": {"warnings": ["Ca₂Ga₂O₅'s bare levels, and so the dipole, are those of its partly filled plane, and may be far from a real surface's. So may the line-up, where the crystals hardly bond.", "The Fermi level has reached r²SCAN's own conduction band, whose carriers hold it back, so the barriers are less sure. The edges are read just behind the relaxed atoms.", "The joined cell has rearranged, moving an atom of O in Ca₂Ga₂O₅ by 1.6 Å, and another search could end elsewhere.", "The crystals have begun to react or mix, and the values include that. These atoms have lost at least half of their shortest bonds to their own crystal, and are bonded to the other: 1 O of Ca₂Ga₂O₅ (from Ga to Ti) and 1 O of Ca₂Ga₂O₅ (from Ga to Al)."]}, "run_times": ["structure search with the learned potential PET-MAD and D3 (198 atoms): 446 s on 16 vCPUs (AMD EPYC).", "r²SCAN+rVV10 potentials and edges of a bulk crystal in our DFT code (18 atoms): 12 s on 16 vCPUs (AMD EPYC).", "HSE06 band edges of a bulk crystal in our DFT code (18 atoms): 12 s on 60 vCPUs (AMD EPYC).", "r²SCAN+rVV10 relaxation of a slab in our DFT code, 7 runs (72 to 198 atoms): 57 to 688 s each on 16 vCPUs (AMD EPYC, Intel Xeon).", "r²SCAN+rVV10 single point of a slab in our DFT code, 7 runs (72 to 198 atoms): 29 to 661 s each on 16 vCPUs (Intel Xeon)."]}